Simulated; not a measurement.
{"formula": "LiBi2RuO6", "space_group": "P2_1/c", "property": "effective masses", "method": {"name": "r²SCAN without spin–orbit coupling or phonons, as the bare bands' conductivity masses, averaged over each edge's carriers at 300 K", "program": "The DFT code and BoltzTraP2 26.3.1"}, "notes": ["A carrier's mass is the harmonic mean over directions.", "The distance to the next band is the least at one k-point, among the states within 0.1 eV of the edge.", "Spin–orbit coupling on its heavy atoms can change the masses markedly.", "The moments are held in their order, which a real crystal may have lost at 300 K. Another order, even of nearly the same energy, can halve or double a heavy mass.", "Coordinates of k are in the reciprocal axes of the conventional cell.", "The remaining notes are on the crystal's structure and ground state.", "With spin–orbit coupling a gap in r²SCAN is usually too narrow, so it needn't be nearer the real one than the gap without.", "The magnetic orders were compared without spin–orbit coupling, which is strong on Ru, and can change which is lowest.", "r²SCAN can choose the wrong magnetic order, or give one to a crystal that really has none."], "caution": "Some of these results are doubtful; see the notes after them.", "values": {"electron_mass_mₑ": 3.7, "electron_masses_by_direction_mₑ": {"at 10° from a": 2.5, "along b": 4.0, "at 10° from the normal to the ab plane": 6.0}, "electron_density_of_states_mass_mₑ": 7.0, "effective_density_of_conduction_states_at_300_K_per_cm3": 4.6e+20, "conduction_bottom_at": "near k = (0.1, 0.02, 0.15)", "distance_to_the_next_conduction_band_of_its_spin_eV": 0.07, "hole_mass_mₑ": 0.85, "hole_masses_by_direction_mₑ": {"at 14° from the normal to the ab plane": 0.69, "along b": 0.73, "at 14° from a": 1.5}, "hole_density_of_states_mass_mₑ": 1.0, "effective_density_of_valence_states_at_300_K_per_cm3": 2.6e+19, "valence_top_at": "zone-boundary point k = (0, 0.5, 0)", "distance_to_the_next_valence_band_of_its_spin_eV": 0.15}, "structure": {"cell": {"a": 5.414, "b": 5.851, "c": 9.384, "beta": 124.8}, "sites": [["Li", "2a", 0, 0, 0], ["Bi", "4e", 0.2338, 0.0633, 0.7413], ["Ru", "2d", 0.5, 0, 0.5], ["O", "4e", 0.154, 0.1714, 0.4613], ["O", "4e", 0.2666, 0.7192, 0.4404], ["O", "4e", 0.3648, 0.0423, 0.258]], "relaxed_in": "r²SCAN", "starting_structure": "a guess, made by putting other elements into another crystal's structure, and relaxing or resizing it with learned potentials"}, "ground_state": {"method": "r²SCAN", "program": "dft", "energy_above_hull_meV_per_atom": 9, "magnetic_order": "antiferromagnetic"}, "notes_on_the_results": {"notes": ["The gap of these bands, 0.68 eV, is well under HSE06's, 1.50, so their edges may be other states than the real ones, or have other shapes.", "The remaining notes are on the crystal's structure and ground state.", "Without a U, the gap in r²SCAN of a compound with moments on an open d shell can be several times too narrow."], "on_the_method": {"known_error": "We have no test on magnets or on bands as narrow as its electrons', whose masses depend strongly on the functional, and whose real carriers often hop as small polarons."}}, "run_times": {"this_property": ["r²SCAN single point with band energies, 6 runs (20 atoms, 160 k-points, spin-polarised): from 24 s (bands at 1 k-point) to 1.7 min (bands at 320 k-points) on 16 vCPUs, summing to 5.6 min.", "BoltzTraP2, band interpolation and Boltzmann transport (20 atoms, 10 bands, 631 irreducible k-points): 22 s on 4 vCPUs (AMD EPYC).", "Together these used 91 vCPU-minutes."]}}